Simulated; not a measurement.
{"material": "Pm-3m ScAl₃(100) on Fm-3m CaTe(100)", "family": "metals on semiconductors and insulators", "design": {"substrate": "CaTe", "film": "ScAl3", "fit": 1}, "method": "One abrupt interface between two stoichiometric slabs in vacuum, at 0 K, with the film strained to the substrate. Indices are on the axes of each space group's standard setting. Each crystal was relaxed beforehand in r²SCAN+rVV10 in VASP. The learned potential PET-MAD ranked its faces and endings, and with D3 chose the arrangement, and but for magnetic metals and some other magnets set the film's thinning and inner displacements and each slab's far face, which DFT holds as they are. r²SCAN+rVV10 in our DFT code (PAW, 480 eV, dipole correction) relaxed up to 6 Å on each side of the interface, and the same atoms of each slab alone, for up to three pairs of endings. The values are those of the pair with the highest work of separation less the cost of its two cuts, which is the potential's less what the bare slabs gain in DFT. Band edges are those of the unstrained bulk crystals in HSE06, plus any spin–orbit shift from r²SCAN in VASP, lined up by the atoms' potentials in each slab's middle, and followed to the interface along any field there.", "check_against_measurements": {"summary": "The barriers were compared with published measurements on 249 pairs, whatever face was measured and with a pair's two barriers related by its measured gap, and were 0.45 eV off for electrons and 0.53 for holes (root mean square), with the largest misses on wide gaps. Their differences between two substrates under one metal beat predicting none, though for electrons only narrowly without the gaps of over 5 eV, but those between two metals on one substrate didn't: they were 0.44 eV off against 0.38, though 70% of those measured at 0.2 eV or more had the right sign. The works were compared with those of 62 pairs, mostly from liquid drops on ceramics or glass and then raised by 28% (the median by which the solid metals' calculated surface energies exceed their liquids' measured surface tensions), and were 0.76 J/m² too high on average, most of all on nitrides, SiC and diamond, and their differences were worse than predicting none (1.04 against 0.54 J/m²). The dipole is unchecked. Where two metals' barriers were calculated to differ by 0.65 eV or more, the measured difference was typically a third of that, so a ranking of metals is the calculation's, and may not hold in real contacts. The 25 electron barriers that were calculated at 0.6 eV or less, with 1.5 eV or more for holes, were 0.5 eV too low on average. About a fifth of the library was added after this comparison: most of its magnets, ordered alloys and semimetals, every crystal of over 24 atoms, and those with Pr, Nd or a noble gas. Eleven electron barriers with those metals, seven of them Cr's, were then 0.77 eV off, or 0.43 without Cr on BN, which was 2.2 eV too low. Three more were stopped unfinished.", "properties": {"electron barrier": {"bar": "missed, with an error in a change of substrate of 0.63 eV, against a bar of 0.40 and 1.31 for predicting no change", "least_change_taken_as_resolved": "0.65 eV"}, "hole barrier": {"bar": "missed, with an error in a change of substrate of 0.80 eV, against a bar of 0.40 and 1.71 for predicting no change", "least_change_taken_as_resolved": "0.8 eV"}}, "failed": {"a barrier's change between two metals on one substrate": "an error of 0.44 eV, against a bar of 0.40 and 0.38 for predicting no change", "work of separation": "an error in a change of 1.04 J/m², against a bar of 0.45 and 0.54 for predicting no change"}}, "known_limit": "Against measurements of liquid metals on crystals with a gap, this method's works of separation did worse than predicting no change. They are those of ideal, clean faces, and can be many times the measured ones, above all on diamond, SiC and nitrides. Our DFT code often warns that a k-mesh, which is shifted off Γ, lacks the crystal's symmetry. For 107 bulk crystals with that warning, the HSE06 gaps were within 0.1 eV of VASP's. Its effect on the slabs is untested.", "warnings": ["Nothing tests how far the two crystals would react in time, or whether this interface could be grown. Other faces, endings or oxygen contents can give very different values."], "substrate": {"formula": "CaTe", "space_group": "Fm-3m", "lattice_lengths_A": [6.36, 6.36, 6.36], "face": "(100)", "cells_in_the_ending": 1, "outer_planes_before_relaxing": "CaTe, CaTe at 3.2 Å", "on_the_relaxed_bare_face": "each element's outermost atom lies at a depth of 0.0 Å for Te and 0.2 Å for Ca", "hse06_gap_eV": 2.02, "r2scan_rvv10_gap_without_spin_orbit_coupling_eV": 1.9, "spin_orbit_coupling_included": true, "bare_ionisation_energy_eV": 4.66, "bare_electron_affinity_eV": 2.63}, "film": {"formula": "ScAl3", "space_group": "Pm-3m", "lattice_lengths_A": [4.079, 4.079, 4.079], "face": "(100)", "cells_in_the_ending": 1, "outer_planes_before_relaxing": "ScAl, Al₂ at 2.0 Å", "on_the_relaxed_bare_face": "each element's outermost atom lies at a depth of 0.0 Å for Sc and 0.1 Å for Al", "note": "The lattice lengths are the unstrained crystal's, and the bare levels the strained film's.", "bare_work_function_eV": 3.71}, "fit": "5 cells of ScAl₃(100) on 4 of CaTe(100), with [02-1] along [011], in 80.9 Å² and 108 atoms; the film is strained by −1.4% and −1.4% in the plane and +1.1% along its normal", "values": {"electron_barrier_eV": 0.42, "hole_barrier_eV": 1.61, "work_of_separation_J_per_m2": 0.61, "shortest_distance_across_A": 3.04, "interface_dipole_eV": 0.67}, "standard_errors": {}, "definitions": {"electron_barrier_eV": "The substrate's conduction edge less the Fermi level.", "hole_barrier_eV": "The Fermi level less the substrate's valence edge.", "work_of_separation_J_per_m2": "The energy to part the interface into two relaxed slabs, with the film still strained.", "shortest_distance_across_A": "The shortest distance between an atom of the substrate and one of the film.", "interface_dipole_eV": "How far joining raises the film's levels against the substrate's, from where a common vacuum level puts them."}, "search": ["the learned potential PET-MAD, with D3's dispersion, relaxed 32 placings of 2 pairs of endings, and has a work of separation of 0.60 J/m² for this one", "CaTe ends, before relaxing and in one cell of its face, in CaTe, CaTe at 3.2 Å", "ScAl₃ ends, before relaxing and in one cell of its face, in ScAl, Al₂ at 2.0 Å"], "other_endings": ["in the same DFT with ScAl₃ ending in Al₂, ScAl at 2.0 Å, which ranks 0.08 J/m² behind: electron barrier 0.76 eV, hole barrier 1.26 eV, dipole +1.00 eV and work of separation 0.56 J/m², with a bare work function of 4.39 eV for ScAl₃ and Al–Ca nearest across (its joined cell's furthest atom, of Ca, moved 0.14 Å)"], "bonding": "shortest distance across 3.04 Å (Sc–Te, the film's atom first); contacts within 1.17 times their covalent radii and 0.7 Å of both atoms' shortest: Sc–Te 6.2 per nm² at 3.04–3.54 Å, Al–Ca 2.5 per nm² at 3.33–3.34 Å, Sc–Ca 6.2 per nm² at 3.36–3.78 Å", "structure": {"cell_A": [[8.994, 0.0, 0.0], [0.0, 8.994, 0.0], [0.0, 0.0, 43.2]], "symbols": "Ca Te Ca Te Ca Te Ca Te Ca Te Ca Te Ca Te Ca Te Ca Te Ca Te Ca Te Ca Te Ca Te Ca Te Ca Te Ca Te Ca Te Ca Te Ca Te Ca Te Ca Te Ca Te Ca Te Ca Te Al Al Sc Al Al Al Sc Al Al Al Sc Al Al Al Sc Al Al Al Sc Al Al Al Sc Al Al Al Sc Al Al Al Sc Al Al Al Sc Al Al Al Sc Al Al Al Sc Al Al Al Sc Al Al Al Sc Al Al Al Sc Al Al Al Sc Al", "substrate_atoms": 48, "positions_from_the_learned_potential_A": [[2.25, 2.25, 7.13], [0.0, 8.99, 6.97], [0.01, 0.0, 10.18], [2.25, 2.25, 10.23], [2.25, 2.25, 13.38], [0.0, 0.0, 13.38], [0.0, 0.0, 16.56], [2.25, 2.25, 16.56], [2.28, 2.27, 19.74], [0.01, 0.02, 19.73], [0.03, 0.25, 22.81], [2.45, 2.28, 23.09], [2.25, 6.74, 7.13], [0.0, 4.5, 6.97], [0.01, 4.5, 10.18], [2.25, 6.75, 10.23], [2.25, 6.75, 13.38], [0.0, 4.5, 13.38], [0.0, 4.5, 16.56], [2.25, 6.75, 16.56], [2.21, 6.74, 19.74], [0.01, 4.48, 19.74], [8.88, 4.48, 22.86], [2.02, 6.71, 23.08], [6.75, 2.25, 7.13], [4.5, 8.99, 6.97], [4.5, 0.0, 10.18], [6.75, 2.25, 10.23], [6.75, 2.25, 13.38], [4.5, 0.0, 13.38], [4.5, 0.0, 16.56], [6.75, 2.25, 16.56], [6.73, 2.26, 19.68], [4.48, 8.98, 19.75], [4.54, 8.83, 22.84], [6.72, 2.26, 22.82], [6.75, 6.74, 7.13], [4.5, 4.5, 6.97], [4.5, 4.5, 10.18], [6.75, 6.75, 10.23], [6.75, 6.75, 13.38], [4.5, 4.5, 13.38], [4.5, 4.5, 16.56], [6.75, 6.75, 16.56], [6.75, 6.74, 19.72], [4.48, 4.53, 19.74], [4.55, 4.52, 22.87], [6.77, 6.77, 22.92], [2.93, 2.64, 36.23], [0.23, 3.54, 36.23], [2.03, 4.43, 34.1], [1.13, 1.74, 34.16], [2.93, 2.63, 32.06], [0.24, 3.54, 32.06], [2.04, 4.43, 30.0], [1.12, 1.73, 30.0], [2.89, 2.68, 27.9], [0.23, 3.48, 27.91], [2.07, 4.44, 25.71], [1.01, 1.65, 25.96], [4.73, 8.03, 36.23], [2.03, 8.93, 36.23], [3.83, 0.84, 34.1], [2.93, 7.13, 34.16], [4.73, 8.03, 32.06], [2.04, 8.93, 32.06], [3.82, 0.86, 29.99], [2.94, 7.14, 30.01], [4.75, 8.05, 27.95], [2.02, 8.93, 27.91], [3.8, 0.96, 25.92], [3.04, 7.21, 25.99], [8.33, 0.84, 36.23], [5.63, 1.74, 36.23], [7.43, 2.64, 34.1], [6.53, 8.93, 34.16], [8.33, 0.84, 32.06], [5.63, 1.74, 32.06], [7.42, 2.64, 30.02], [6.53, 8.93, 30.0], [8.31, 0.83, 27.93], [5.64, 1.76, 27.94], [7.35, 2.6, 25.76], [6.49, 8.95, 26.03], [1.13, 6.23, 36.23], [7.43, 7.14, 36.23], [0.23, 8.03, 34.1], [8.33, 5.33, 34.16], [1.13, 6.23, 32.06], [7.43, 7.13, 32.06], [0.24, 8.01, 29.99], [8.34, 5.32, 30.0], [1.18, 6.2, 27.9], [7.43, 7.12, 27.93], [0.23, 7.91, 25.87], [8.37, 5.22, 26.05], [6.53, 4.44, 36.23], [3.83, 5.34, 36.23], [5.63, 6.23, 34.1], [4.73, 3.53, 34.16], [6.53, 4.43, 32.06], [3.83, 5.34, 32.06], [5.65, 6.23, 30.02], [4.73, 3.55, 30.0], [6.55, 4.43, 27.93], [3.85, 5.38, 27.91], [5.73, 6.27, 25.81], [4.74, 3.64, 26.05]], "relaxed_positions_A": [[2.25, 2.25, 7.13], [0.0, 8.99, 6.97], [0.01, 0.0, 10.18], [2.25, 2.25, 10.23], [2.25, 2.25, 13.38], [0.0, 0.0, 13.38], [0.0, 0.0, 16.56], [2.25, 2.25, 16.56], [2.26, 2.26, 19.75], [-0.01, 0.01, 19.73], [-0.03, 0.19, 22.84], [2.4, 2.28, 23.07], [2.25, 6.74, 7.13], [0.0, 4.5, 6.97], [0.01, 4.5, 10.18], [2.25, 6.75, 10.23], [2.25, 6.75, 13.38], [0.0, 4.5, 13.38], [0.0, 4.5, 16.56], [2.25, 6.75, 16.56], [2.19, 6.73, 19.75], [-0.02, 4.47, 19.7], [8.85, 4.47, 22.82], [2.0, 6.68, 22.99], [6.75, 2.25, 7.13], [4.5, 8.99, 6.97], [4.5, 0.0, 10.18], [6.75, 2.25, 10.23], [6.75, 2.25, 13.38], [4.5, 0.0, 13.38], [4.5, 0.0, 16.56], [6.75, 2.25, 16.56], [6.71, 2.25, 19.69], [4.46, 8.98, 19.74], [4.5, 8.83, 22.88], [6.71, 2.26, 22.81], [6.75, 6.74, 7.13], [4.5, 4.5, 6.97], [4.5, 4.5, 10.18], [6.75, 6.75, 10.23], [6.75, 6.75, 13.38], [4.5, 4.5, 13.38], [4.5, 4.5, 16.56], [6.75, 6.75, 16.56], [6.72, 6.74, 19.72], [4.47, 4.51, 19.71], [4.52, 4.5, 22.84], [6.7, 6.73, 22.88], [2.95, 2.65, 36.29], [0.25, 3.55, 36.29], [2.05, 4.44, 34.16], [1.15, 1.74, 34.22], [2.95, 2.64, 32.12], [0.25, 3.54, 32.12], [2.05, 4.44, 30.05], [1.13, 1.74, 30.06], [2.92, 2.69, 27.94], [0.23, 3.5, 27.94], [2.07, 4.44, 25.73], [1.03, 1.66, 25.97], [4.75, 8.04, 36.29], [2.05, 8.94, 36.29], [3.85, 0.85, 34.16], [2.95, 7.14, 34.22], [4.75, 8.04, 32.12], [2.05, 8.94, 32.12], [3.84, 0.86, 30.05], [2.96, 7.14, 30.06], [4.76, 8.04, 28.0], [2.05, 8.94, 27.98], [3.8, 0.93, 25.98], [3.07, 7.22, 25.99], [8.35, 0.85, 36.29], [5.65, 1.75, 36.29], [7.44, 2.64, 34.16], [6.55, 8.94, 34.22], [8.35, 0.84, 32.12], [5.65, 1.75, 32.12], [7.44, 2.65, 30.08], [6.55, 8.94, 30.07], [8.32, 0.85, 27.98], [5.67, 1.76, 27.97], [7.38, 2.59, 25.76], [6.52, 8.95, 26.03], [1.15, 6.24, 36.29], [7.45, 7.14, 36.29], [0.25, 8.04, 34.16], [8.35, 5.34, 34.22], [1.15, 6.24, 32.12], [7.45, 7.14, 32.12], [0.26, 8.02, 30.04], [8.35, 5.33, 30.05], [1.19, 6.2, 27.94], [7.43, 7.13, 27.97], [0.28, 7.95, 25.97], [8.37, 5.23, 26.05], [6.55, 4.44, 36.29], [3.85, 5.35, 36.29], [5.65, 6.24, 34.16], [4.75, 3.54, 34.22], [6.55, 4.44, 32.12], [3.85, 5.34, 32.12], [5.66, 6.24, 30.08], [4.75, 3.56, 30.05], [6.55, 4.44, 27.96], [3.87, 5.38, 27.95], [5.72, 6.29, 25.81], [4.76, 3.64, 26.05]], "largest_force_eV_per_A": 0.025}, "run_times": ["structure search with the learned potential PET-MAD and D3 (108 atoms): 112 s on 16 vCPUs (AMD EPYC).", "r²SCAN+rVV10 potentials and edges of a bulk crystal in our DFT code (2 atoms): 4 s on 16 vCPUs (AMD EPYC).", "HSE06 band edges of a bulk crystal in our DFT code (2 atoms): 4 s on 16 vCPUs (AMD EPYC).", "r²SCAN+rVV10 relaxation of a slab in our DFT code, 5 runs (48 to 108 atoms): 30 to 154 s each on 16 vCPUs (AMD EPYC, Intel Xeon).", "r²SCAN+rVV10 single point of a slab in our DFT code, 5 runs (48 to 108 atoms): 26 to 231 s each on 16 vCPUs (Intel Xeon)."]}